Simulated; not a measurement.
{"formula": "Sc2RhIn8", "space_group": "P4/mmm", "property": "Bader charges", "method": {"name": "r²SCAN, with Bader's analysis of the density", "program": "our DFT code", "known_error": "In our tests on over 100 crystals, our DFT code's and VASP's mean charges of an element differed by 0.01 e in the median, and by about 0.3 e at most, in perchlorates, where our DFT code's match a calculation with all the electrons."}, "notes": ["Sites are numbered by element in the order of the structure's list, and are given only where an element's atoms differ by 0.05 e or more.", "A Bader charge is not an oxidation state: in a salt it's usually smaller, and in an alloy it also counts how the atoms share the space.", "Our own script averages the atoms' charges, and gives any maximum of the density on a bond between two like atoms of a non-metal or metalloid to those atoms.", "Electrons between the atoms, as in an electride, count as an atom's unless the density has a maximum there."], "values": {"mean_charges_e": {"Sc": 1.39, "Rh": -0.98, "In": -0.22}, "charges_of_unlike_sites_e": {"In1": -0.46, "In2": -0.49, "In3": 0.03}, "mean_basin_volumes_Å3": {"Sc": 13.2, "Rh": 21.0, "In": 24.5}}, "structure": {"cell": {"a": 4.536, "c": 11.824}, "sites": [["Sc", "2g", 0, 0, 0.3119], ["Rh", "1a", 0, 0, 0], ["In", "2e", 0, 0.5, 0.5], ["In", "2h", 0.5, 0.5, 0.3096], ["In", "4i", 0, 0.5, 0.1275]], "relaxed_in": "r²SCAN", "starting_structure": "a guess, made by putting other elements into a known structure and scaling its cell"}, "ground_state": {"method": "r²SCAN", "program": "our DFT code", "energy_above_hull_meV_per_atom": 0, "magnetic_order": "none"}, "run_times": {"this_property": ["Our DFT code, r²SCAN single point with Bader charges (11 atoms, 384 k-points): 35 s on 4 vCPUs (AMD EPYC)."]}}